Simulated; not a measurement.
{"series": "the Ta 4f line of Ta that is bonded to five N, one O and one Ta at an interface, from that of the TaN electrode there, by the stack", "what_changes": "the stack, and the atom's own place and strain", "about": "These values are gathered from the members' own records, and the series may have further members that aren't given here. A pair of members is compared in the methods that have both. The methods disagree on it if two put it in opposite orders, each by more than any stated margin, and it's otherwise too close to tell if one is within that margin. Signs are counted likewise. A percentage is null where the mean size is within the margin. Agreement between methods doesn't show that they're right.", "quantities": [{"quantity": "its shift, in eV", "methods_and_checks": ["XPS binding energies by ΔSCF in VASP 6.6.1, with plane waves to 420 eV and PAW potentials, in the meta-GGA r²SCAN, the meta-GGA LAK and the GGA PBEsol, each self-consistent. A binding energy is the total energy with one core electron taken from one atom, less the ground state's, with the atoms held. The valence electrons relax about the hole. The hole is spherical and has no spin, and the other core electrons are frozen, so there are no multiplets, spin–orbit splittings, satellites or widths. The structures were relaxed beforehand in our DFT code's r²SCAN. The runs have the one k-point (¼, ¼, 0), 0.2 eV of Gaussian smearing and no spin. The electron goes to the Fermi level, so the cell stays neutral. The hole's periodic images are removed by this study's own model of a Gaussian charge between grounded plates, with the oxide's calculated optical permittivity. The metal's electrons screen the hole, partly on its own atom, whose gain is counted in the bands within about 1 eV of the Fermi level. Holes are made only in the metal and within about 5.5 Å of it, since in so small a cell a further one and its images can pull the oxide's conduction band down to the Fermi level. Each binding energy is calculated as a difference from the same line in a gas. A shift uses no measured value. Against measurements, this study's HSE06 values (r²SCAN's at metals) were off on average by 0.32 eV (28.4%) in 55 shifts of atoms at interfaces or defects (with the right sign in 50 of the 51 of 0.3 eV or more), 0.33 eV (12.1%) in 16 shifts between layers (with the right sign in 16 of the 16 of 0.3 eV or more) and 0.42 eV (42% of a typical shift of 1 eV) in 38 lines counted from another element's or from a metal's Fermi level. Our marks are 25% with nine right signs in ten for each of the first two groups, and 0.5 eV for the third. By those, the first misses. Without GeO₂'s values, whose miss led us to change Ge's PAW file, the first group was 0.29 eV (26.6%) off, and the first misses. 49 more measured values have no calculated one. A measured peak's assignment to a bonding is itself often inferred, and some were measured on another shell, as Ga's and Ge's 3d. As a test of the frozen core, HSE06's shifts between gas molecules were set against all-electron ΔSCF in PySCF: Ta 4f was, in one shift, 0.02 eV (1%) too small. Each value is one atom's, in one small model, and atoms of one bonding differ by a few tenths of an eV in a glass. The core is frozen but for the hole."], "members": [{"member": "Ta116 in a stack of amorphous HfO₂ between TaN(001) electrodes, in the electrode's outer plane at interface 1", "r²SCAN": -0.1, "LAK": -0.13, "PBEsol": -0.06}, {"member": "Ta117 in a stack of monoclinic HfO₂(001) between TaN(001) electrodes, in the electrode's outer plane at interface 1", "note": "The electrode has drawn O outwards, so that the oxide's outer layers are rebuilt and have O vacancies of their own. ", "r²SCAN": 0.21, "LAK": 0.21, "PBEsol": 0.22}, {"member": "Ta13 in a stack of amorphous Al₂O₃ between TaN(001) electrodes, in the electrode's outer plane at interface 2", "r²SCAN": -0.05, "LAK": -0.06, "PBEsol": -0.02}, {"member": "Ta15 in a stack of amorphous Al₂O₃ between TaN(001) electrodes with 4.8 more O per nm², in the electrode's outer plane at interface 2", "note": "In r²SCAN this glass's bands lie about 0.4 eV higher in its middle than near its faces, which a charged defect feels. ", "r²SCAN": -0.17, "LAK": -0.19, "PBEsol": -0.16}], "agreement": {"margin": 0.1, "all methods": {"on_each_member's_sign": {"agree": 2, "disagree": 0, "too_close_to_tell": 2}, "on_each_pair's_order": {"agree": 4, "disagree": 0, "too_close_to_tell": 2}}, "LAK against r²SCAN": {"on_each_member's_sign": {"agree": 2, "disagree": 0, "too_close_to_tell": 2}, "on_each_pair's_order": {"agree": 4, "disagree": 0, "too_close_to_tell": 2}, "mean_difference": -0.015, "mean_absolute_difference_as_percent_of_the_mean_size": 11.3, "mean_absolute_difference_in_changes_between_members_as_percent_of_their_mean_size": 8.4}, "PBEsol against r²SCAN": {"on_each_member's_sign": {"agree": 2, "disagree": 0, "too_close_to_tell": 2}, "on_each_pair's_order": {"agree": 4, "disagree": 0, "too_close_to_tell": 2}, "mean_difference": 0.0225, "mean_absolute_difference_as_percent_of_the_mean_size": 17.0, "mean_absolute_difference_in_changes_between_members_as_percent_of_their_mean_size": 9.2}}}]}